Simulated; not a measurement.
{"material": "Fm-3m MgO(100) on Fm-3m HfO₂(111)", "family": "junctions of semiconductors and insulators", "design": {"substrate": "HfO2 Fm-3m", "film": "MgO", "fit": 1}, "method": "One abrupt interface between two stoichiometric slabs in vacuum, at 0 K, with the film strained to the substrate. Indices are on the axes of each space group's standard setting. Each crystal was relaxed beforehand in r²SCAN+rVV10 in VASP. The learned potential PET-MAD ranked its faces and endings, and with D3 chose the arrangement, and but for magnetic metals and some other magnets set the film's thinning and inner displacements and each slab's far face, which DFT holds as they are. r²SCAN+rVV10 in our DFT code (PAW, 480 eV, dipole correction) relaxed up to 6 Å on each side of the interface, and the same atoms of each slab alone, for up to three pairs of endings. The values are those of the pair with the highest work of separation less the cost of its two cuts, which is the potential's less what the bare slabs gain in DFT. Band edges are those of the unstrained bulk crystals in HSE06, plus any spin–orbit shift from r²SCAN in VASP, lined up by the atoms' potentials in each slab's middle, and followed to the interface along any field there.", "check_against_measurements": {"summary": "The valence offsets were compared with published measurements on 103 pairs, whatever face was measured, and the conduction offsets on 40, many of them derived from measured gaps. They were 0.91 and 0.93 eV off (root mean square). Half of the valence offsets were within 0.38 eV, but 19 missed by over 1 eV, and the worst by 3.9 eV. Sorted afterwards, those with a face that is said to be made neutral by a partly filled plane, or with a warning of a field, did no better than predicting no change, and those with a gap of over 6 eV were about 1.2 eV off. The work and the dipole are unchecked. About a fifth of the library was added after this comparison: most of its magnets, ordered alloys and semimetals, every crystal of over 24 atoms, and those with Pr, Nd or a noble gas.", "properties": {"valence offset": {"bar": "missed, with a mean error in a change of 0.92 eV, against a bar of 0.35 and 1.76 for predicting no change", "least_change_taken_as_resolved": "0.95 eV"}, "conduction offset": {"bar": "missed, with a mean error in a change of 0.70 eV, against a bar of 0.35 and 1.42 for predicting no change", "least_change_taken_as_resolved": "0.95 eV"}}}, "known_limit": "Our DFT code often warns that a k-mesh, which is shifted off Γ, lacks the crystal's symmetry. For 107 bulk crystals with that warning, the HSE06 gaps were within 0.1 eV of VASP's. Its effect on the slabs is untested.", "warnings": ["Nothing tests how far the two crystals would react in time, or whether this interface could be grown. Other faces, endings or oxygen contents can give very different values."], "substrate": {"formula": "HfO2", "space_group": "Fm-3m", "lattice_lengths_A": [5.038, 5.038, 5.038], "face": "(111)", "cells_in_the_ending": 1, "outer_planes_before_relaxing": "O, Hf at 0.7 Å, O at 1.5 Å, O at 2.9 Å", "on_the_relaxed_bare_face": "each element's outermost atom lies at a depth of 0.0 Å for O and 0.8 Å for Hf", "hse06_gap_eV": 5.43, "r2scan_rvv10_gap_without_spin_orbit_coupling_eV": 4.29, "spin_orbit_coupling_included": true, "bare_ionisation_energy_eV": 7.85, "bare_electron_affinity_eV": 2.42}, "film": {"formula": "MgO", "space_group": "Fm-3m", "lattice_lengths_A": [4.185, 4.185, 4.185], "face": "(100)", "cells_in_the_ending": 1, "outer_planes_before_relaxing": "MgO, MgO at 2.1 Å", "on_the_relaxed_bare_face": "each element's outermost atom lies at a depth of 0.0 Å for O and 0.0 Å for Mg", "note": "The lattice lengths are the unstrained crystal's, and the bare levels the strained film's.", "hse06_gap_eV": 6.69, "r2scan_rvv10_gap_without_spin_orbit_coupling_eV": 5.78, "spin_orbit_coupling_included": false, "bare_ionisation_energy_eV": 6.38, "bare_electron_affinity_eV": -0.31}, "fit": "6 cells of MgO(100) on 5 of HfO₂(111), with [01-1] along [1-21], in 55.0 Å² and 213 atoms; the film is strained by +4.3% and +0.3% in the plane and −1.0% along its normal", "values": {"valence_offset_eV": 0.32, "conduction_offset_eV": 1.58, "work_of_separation_J_per_m2": 1.11, "shortest_distance_across_A": 2.01, "interface_dipole_eV": -1.15, "alignment": "staggered (type II), with the lower conduction edge in HfO₂ and the higher valence edge in MgO"}, "standard_errors": {}, "definitions": {"valence_offset_eV": "The film's valence edge less the substrate's.", "conduction_offset_eV": "The film's conduction edge less the substrate's.", "work_of_separation_J_per_m2": "The energy to part the interface into two relaxed slabs, with the film still strained.", "shortest_distance_across_A": "The shortest distance between an atom of the substrate and one of the film.", "interface_dipole_eV": "How far joining raises the film's levels against the substrate's, from where a common vacuum level puts them."}, "search": ["the learned potential PET-MAD, with D3's dispersion, relaxed 32 placings, and has a work of separation of 1.36 J/m² for this one", "HfO₂ ends, before relaxing and in one cell of its face, in O, Hf at 0.7 Å, O at 1.5 Å, O at 2.9 Å", "MgO ends, before relaxing and in one cell of its face, in MgO, MgO at 2.1 Å"], "other_endings": [], "bonding": "shortest distance across 2.01 Å (Mg–O, the film's atom first); contacts within 1.17 times their covalent radii and 0.7 Å of both atoms' shortest: Mg–O 9.1 per nm² at 2.01–2.39 Å, O–Hf 3.6 per nm² at 2.11–2.69 Å, Mg–Hf 1.8 per nm² at 3.43 Å", "structure": {"cell_A": [[0.0, 6.17, 0.0], [-8.906, -3.085, 0.0], [0.0, 0.0, 51.2]], "symbols": "O Hf O O Hf O O Hf O O Hf O O Hf O O Hf O O Hf O O Hf O O Hf O O Hf O O Hf O O Hf O O Hf O O Hf O O Hf O O Hf O O Hf O O Hf O O Hf O O Hf O O Hf O O Hf O O Hf O O Hf O O Hf O O Hf O O Hf O O Hf O O Hf O O Hf O O Hf O O Hf O O Hf O O Hf O O Hf O Mg O Mg O Mg O Mg O Mg O Mg O Mg O Mg O Mg O Mg O Mg O Mg O Mg O Mg O Mg O Mg O Mg O Mg O Mg O Mg O Mg O Mg O Mg O Mg O Mg O Mg O Mg O Mg O Mg O Mg O Mg O Mg O Mg O Mg O Mg O Mg O Mg O Mg O Mg O Mg O Mg O Mg O Mg O Mg O Mg O Mg O Mg O Mg O Mg O Mg O Mg O Mg O Mg O Mg O", "substrate_atoms": 105, "positions_from_the_learned_potential_A": [[-7.12, 2.06, 6.74], [-7.13, -0.01, 7.54], [-5.34, 1.03, 8.27], [-7.12, -0.0, 9.67], [-5.35, 1.03, 10.42], [-7.12, 2.06, 11.14], [-5.34, 1.03, 12.61], [-7.12, 2.06, 13.34], [-7.12, 0.0, 14.07], [-7.12, 2.06, 15.52], [-7.12, 0.0, 16.25], [-5.34, 1.03, 16.97], [-7.12, 0.0, 18.43], [-5.34, 1.03, 19.16], [-7.12, 2.06, 19.88], [-5.36, 1.02, 21.38], [-7.13, 2.05, 22.02], [-7.18, -0.04, 22.91], [-7.11, 2.08, 24.19], [-7.12, -0.08, 25.06], [-5.48, 1.08, 25.76], [-3.56, 2.06, 6.74], [-3.57, -0.01, 7.54], [-1.78, 1.03, 8.27], [-3.56, -0.0, 9.67], [-1.79, 1.03, 10.42], [-3.56, 2.06, 11.14], [-1.78, 1.03, 12.61], [-3.56, 2.06, 13.34], [-3.56, 0.0, 14.07], [-3.56, 2.06, 15.52], [-3.56, 0.0, 16.25], [-1.78, 1.03, 16.97], [-3.56, 0.0, 18.43], [-1.78, 1.03, 19.16], [-3.56, 2.06, 19.88], [-1.78, 1.06, 21.38], [-3.55, 2.06, 22.05], [-3.56, -0.02, 22.79], [-3.62, 2.07, 24.16], [-3.57, -0.0, 24.92], [-2.19, 1.19, 25.9], [-5.34, -1.03, 6.74], [-5.35, 3.08, 7.54], [-3.56, 4.11, 8.27], [-5.34, 3.08, 9.67], [-3.57, 4.11, 10.42], [-5.34, -1.03, 11.14], [-3.56, 4.11, 12.61], [-5.34, -1.03, 13.34], [-5.34, 3.09, 14.07], [-5.34, -1.03, 15.52], [-5.34, 3.09, 16.25], [-3.56, 4.11, 16.97], [-5.34, 3.09, 18.43], [-3.56, 4.11, 19.16], [-5.34, -1.03, 19.88], [-3.54, 4.09, 21.37], [-5.37, -1.03, 22.06], [-5.37, 3.11, 22.78], [-5.31, -1.02, 24.24], [-5.32, 3.06, 24.88], [-3.46, 4.15, 25.74], [-8.9, -1.03, 6.74], [-0.0, 6.16, 7.54], [-7.12, -2.06, 8.27], [-8.91, 3.08, 9.67], [-7.13, -2.06, 10.42], [-0.0, 2.06, 11.14], [-7.12, -2.06, 12.61], [0.0, 2.06, 13.34], [-0.0, 0.0, 14.07], [0.0, 2.06, 15.52], [-0.0, 0.0, 16.25], [-7.12, -2.06, 16.97], [-0.0, 0.0, 18.43], [-7.12, -2.06, 19.16], [0.0, 2.06, 19.88], [-7.13, -2.04, 21.34], [-0.01, 2.07, 22.06], [-8.88, 3.08, 22.76], [-0.06, 1.92, 24.42], [-8.79, 2.97, 24.85], [-6.96, -2.06, 25.76], [-1.78, 5.14, 6.74], [-1.78, 3.08, 7.54], [-8.9, 1.03, 8.27], [-1.78, 3.08, 9.67], [-0.01, 4.11, 10.42], [-1.78, 5.14, 11.14], [-0.0, 4.11, 12.61], [-1.78, 5.14, 13.34], [-1.78, 3.09, 14.07], [-1.78, 5.14, 15.52], [-1.78, 3.09, 16.25], [-0.0, 4.11, 16.97], [-1.78, 3.09, 18.43], [0.0, 4.11, 19.16], [-1.78, 5.14, 19.88], [-8.9, 1.01, 21.35], [-1.79, 5.14, 22.08], [-1.73, 3.13, 22.92], [-1.73, 5.31, 24.27], [-1.8, 3.03, 25.07], [-8.88, 1.04, 25.74], [-5.91, 1.24, 44.44], [-7.39, 2.78, 44.46], [-7.39, 2.78, 42.37], [-5.91, 1.24, 42.36], [-8.88, -1.85, 40.3], [-7.39, 2.78, 40.29], [-7.39, 2.78, 38.23], [-5.9, -1.85, 38.23], [-5.9, 1.24, 36.16], [-7.39, 2.78, 36.16], [-7.39, 2.78, 34.09], [-8.87, 1.24, 34.09], [-5.9, 1.23, 32.01], [-7.39, 2.78, 32.04], [-7.39, 2.75, 29.96], [-5.9, 1.22, 29.97], [-5.84, 1.24, 27.82], [-7.43, 2.75, 27.97], [-5.91, -1.85, 44.44], [-7.39, -0.31, 44.46], [-7.39, -0.3, 42.37], [-5.91, -1.85, 42.36], [-8.88, 1.24, 40.3], [-7.39, -0.31, 40.29], [-7.39, -0.31, 38.23], [-5.9, 1.24, 38.23], [-5.9, -1.85, 36.16], [-7.39, -0.31, 36.16], [-7.39, -0.31, 34.09], [-8.87, -1.85, 34.09], [-5.91, -1.84, 32.0], [-7.39, -0.31, 32.05], [-7.38, -0.29, 29.93], [-5.93, -1.84, 29.97], [-5.99, -1.88, 27.86], [-7.38, -0.3, 27.81], [-8.88, 1.24, 44.44], [-1.45, -0.31, 44.46], [-1.45, -0.3, 42.37], [-8.88, 1.24, 42.36], [-2.94, 1.24, 40.3], [-1.45, -0.31, 40.29], [-1.45, -0.31, 38.23], [-8.87, -1.85, 38.23], [-8.87, 1.24, 36.16], [-1.45, -0.31, 36.16], [-1.45, -0.31, 34.09], [-2.94, 4.32, 34.09], [-8.87, 1.23, 32.01], [-1.45, -0.31, 32.04], [-1.45, -0.33, 29.95], [-8.87, 1.21, 29.99], [-8.88, 1.25, 27.84], [-1.4, -0.32, 27.95], [-8.88, -1.85, 44.44], [-1.45, 2.78, 44.46], [-1.45, 2.78, 42.37], [-8.88, -1.85, 42.36], [-2.94, 4.32, 40.3], [-1.45, 2.78, 40.29], [-1.45, 2.78, 38.23], [-8.87, 1.24, 38.23], [-8.87, -1.85, 36.16], [-1.45, 2.78, 36.16], [-1.45, 2.78, 34.09], [-2.94, 1.24, 34.09], [-8.88, -1.84, 32.0], [-1.46, 2.78, 32.05], [-1.46, 2.8, 29.93], [-8.87, -1.82, 29.99], [-8.87, -1.87, 27.96], [-1.45, 2.83, 27.86], [-2.94, 4.32, 44.44], [-4.42, -0.31, 44.46], [-4.42, -0.3, 42.37], [-2.94, 4.32, 42.36], [-5.91, 1.24, 40.3], [-4.42, -0.31, 40.29], [-4.42, -0.31, 38.23], [-2.94, 1.24, 38.23], [-2.94, 4.32, 36.16], [-4.42, -0.31, 36.16], [-4.42, -0.31, 34.09], [-5.9, -1.85, 34.09], [-2.94, 4.32, 32.0], [-4.42, -0.31, 32.04], [-4.42, -0.3, 29.92], [-2.95, 4.32, 29.98], [-3.01, 4.33, 27.83], [-4.38, -0.3, 27.89], [-2.94, 1.24, 44.44], [-4.42, 2.78, 44.46], [-4.42, 2.78, 42.37], [-2.94, 1.24, 42.36], [-5.91, -1.85, 40.3], [-4.42, 2.78, 40.29], [-4.42, 2.78, 38.23], [-2.94, 4.32, 38.23], [-2.94, 1.24, 36.16], [-4.42, 2.78, 36.16], [-4.42, 2.78, 34.09], [-5.9, 1.24, 34.09], [-2.93, 1.24, 32.0], [-4.43, 2.78, 32.04], [-4.43, 2.78, 29.92], [-2.93, 1.25, 29.96], [-2.87, 1.23, 27.85], [-4.48, 2.8, 27.9]], "relaxed_positions_A": [[-7.12, 2.06, 6.74], [-7.13, -0.01, 7.54], [-5.34, 1.03, 8.27], [-7.12, -0.0, 9.67], [-5.35, 1.03, 10.42], [-7.12, 2.06, 11.14], [-5.34, 1.03, 12.61], [-7.12, 2.06, 13.34], [-7.12, 0.0, 14.07], [-7.12, 2.06, 15.52], [-7.12, 0.0, 16.25], [-5.34, 1.03, 16.97], [-7.12, 0.0, 18.43], [-5.34, 1.03, 19.16], [-7.12, 2.06, 19.88], [-5.33, 1.07, 21.38], [-7.13, 2.02, 22.05], [-7.2, -0.07, 22.71], [-7.1, 1.91, 24.19], [-7.15, -0.11, 25.42], [-5.42, 1.16, 25.85], [-3.56, 2.06, 6.74], [-3.57, -0.01, 7.54], [-1.78, 1.03, 8.27], [-3.56, -0.0, 9.67], [-1.79, 1.03, 10.42], [-3.56, 2.06, 11.14], [-1.78, 1.03, 12.61], [-3.56, 2.06, 13.34], [-3.56, 0.0, 14.07], [-3.56, 2.06, 15.52], [-3.56, 0.0, 16.25], [-1.78, 1.03, 16.97], [-3.56, 0.0, 18.43], [-1.78, 1.03, 19.16], [-3.56, 2.06, 19.88], [-1.8, 1.05, 21.4], [-3.55, 2.06, 22.06], [-3.62, -0.09, 22.79], [-3.6, 2.04, 24.12], [-3.6, -0.0, 24.93], [-2.33, 1.21, 25.99], [-5.34, -1.03, 6.74], [-5.35, 3.08, 7.54], [-3.56, 4.11, 8.27], [-5.34, 3.08, 9.67], [-3.57, 4.11, 10.42], [-5.34, -1.03, 11.14], [-3.56, 4.11, 12.61], [-5.34, -1.03, 13.34], [-5.34, 3.09, 14.07], [-5.34, -1.03, 15.52], [-5.34, 3.09, 16.25], [-3.56, 4.11, 16.97], [-5.34, 3.09, 18.43], [-3.56, 4.11, 19.16], [-5.34, -1.03, 19.88], [-3.49, 4.04, 21.37], [-5.43, -1.01, 22.13], [-5.4, 3.16, 22.83], [-5.42, -0.92, 24.32], [-5.29, 3.04, 24.91], [-3.48, 4.14, 25.72], [-8.9, -1.03, 6.74], [-0.0, 6.16, 7.54], [-7.12, -2.06, 8.27], [-8.91, 3.08, 9.67], [-7.13, -2.06, 10.42], [-0.0, 2.06, 11.14], [-7.12, -2.06, 12.61], [0.0, 2.06, 13.34], [0.0, 0.0, 14.07], [0.0, 2.06, 15.52], [0.0, 0.0, 16.25], [-7.12, -2.06, 16.97], [0.0, 0.0, 18.43], [-7.12, -2.06, 19.16], [0.0, 2.06, 19.88], [-7.13, -2.1, 21.28], [0.01, 2.08, 22.03], [-8.81, 3.14, 22.8], [-0.01, 1.93, 24.65], [-8.71, 2.95, 24.85], [-6.93, -2.21, 25.79], [-1.78, 5.14, 6.74], [-1.78, 3.08, 7.54], [-8.9, 1.03, 8.27], [-1.78, 3.08, 9.67], [-0.01, 4.11, 10.42], [-1.78, 5.14, 11.14], [0.0, 4.11, 12.61], [-1.78, 5.14, 13.34], [-1.78, 3.09, 14.07], [-1.78, 5.14, 15.52], [-1.78, 3.09, 16.25], [0.0, 4.11, 16.97], [-1.78, 3.09, 18.43], [0.0, 4.11, 19.16], [-1.78, 5.14, 19.88], [-8.95, 1.06, 21.33], [-1.8, 5.12, 22.14], [-1.64, 3.13, 23.01], [-1.73, 5.43, 24.26], [-1.79, 2.97, 25.18], [-8.95, 1.12, 25.81], [-5.92, 1.25, 44.52], [-7.4, 2.79, 44.54], [-7.4, 2.79, 42.46], [-5.92, 1.25, 42.44], [-8.89, -1.83, 40.38], [-7.4, 2.79, 40.37], [-7.4, 2.79, 38.31], [-5.92, -1.83, 38.31], [-5.92, 1.25, 36.24], [-7.4, 2.79, 36.24], [-7.4, 2.79, 34.17], [-8.88, 1.25, 34.17], [-5.91, 1.25, 32.1], [-7.4, 2.79, 32.09], [-7.4, 2.77, 30.03], [-5.93, 1.22, 30.01], [-5.8, 1.29, 27.9], [-7.44, 2.77, 28.04], [-5.92, -1.83, 44.52], [-7.4, -0.29, 44.54], [-7.4, -0.29, 42.46], [-5.92, -1.83, 42.44], [-8.89, 1.25, 40.38], [-7.4, -0.29, 40.37], [-7.4, -0.29, 38.31], [-5.92, 1.25, 38.31], [-5.92, -1.83, 36.24], [-7.4, -0.29, 36.24], [-7.4, -0.29, 34.17], [-8.88, -1.83, 34.17], [-5.92, -1.83, 32.1], [-7.4, -0.29, 32.12], [-7.39, -0.27, 30.09], [-5.95, -1.8, 30.01], [-5.94, -1.91, 27.94], [-7.33, -0.26, 27.52], [-8.89, 1.25, 44.52], [-1.46, -0.29, 44.54], [-1.46, -0.29, 42.46], [-8.89, 1.25, 42.44], [-2.95, 1.25, 40.38], [-1.46, -0.29, 40.37], [-1.46, -0.29, 38.31], [-8.88, -1.83, 38.31], [-8.88, 1.25, 36.24], [-1.46, -0.29, 36.24], [-1.46, -0.29, 34.17], [-2.95, 4.34, 34.17], [-8.89, 1.25, 32.1], [-1.45, -0.29, 32.09], [-1.48, -0.31, 30.02], [-8.86, 1.21, 30.02], [-8.92, 1.31, 27.89], [-1.43, -0.3, 28.02], [-8.89, -1.83, 44.52], [-1.46, 2.79, 44.54], [-1.46, 2.79, 42.46], [-8.89, -1.83, 42.44], [-2.95, 4.34, 40.38], [-1.46, 2.79, 40.37], [-1.46, 2.79, 38.31], [-8.88, 1.25, 38.31], [-8.88, -1.83, 36.24], [-1.46, 2.79, 36.24], [-1.46, 2.79, 34.17], [-2.95, 1.25, 34.17], [-8.89, -1.83, 32.1], [-1.46, 2.8, 32.1], [-1.47, 2.82, 30.0], [-8.87, -1.78, 30.02], [-8.93, -1.9, 28.01], [-1.43, 2.85, 27.84], [-2.95, 4.34, 44.52], [-4.43, -0.29, 44.54], [-4.43, -0.29, 42.46], [-2.95, 4.34, 42.44], [-5.92, 1.25, 40.38], [-4.43, -0.29, 40.37], [-4.43, -0.29, 38.31], [-2.95, 1.25, 38.31], [-2.95, 4.34, 36.24], [-4.43, -0.29, 36.24], [-4.43, -0.29, 34.17], [-5.92, -1.83, 34.17], [-2.95, 4.33, 32.09], [-4.43, -0.29, 32.09], [-4.43, -0.3, 30.0], [-2.95, 4.33, 30.03], [-3.02, 4.35, 27.9], [-4.41, -0.31, 27.96], [-2.95, 1.25, 44.52], [-4.43, 2.79, 44.54], [-4.43, 2.79, 42.46], [-2.95, 1.25, 42.44], [-5.92, -1.83, 40.38], [-4.43, 2.79, 40.37], [-4.43, 2.79, 38.31], [-2.95, 4.34, 38.31], [-2.95, 1.25, 36.24], [-4.43, 2.79, 36.24], [-4.43, 2.79, 34.17], [-5.92, 1.25, 34.17], [-2.94, 1.25, 32.09], [-4.44, 2.79, 32.09], [-4.42, 2.8, 30.02], [-2.93, 1.27, 30.02], [-2.91, 1.24, 27.92], [-4.46, 2.82, 27.99]], "largest_force_eV_per_A": 0.032}, "run_times": ["structure search with the learned potential PET-MAD and D3 (213 atoms): 331 s on 16 vCPUs (Intel Xeon).", "r²SCAN+rVV10 potentials and edges of a bulk crystal in our DFT code, 2 runs (2 to 3 atoms): 6 to 7 s each on 16 vCPUs (Intel Xeon).", "HSE06 band edges of a bulk crystal in our DFT code, 2 runs (2 to 3 atoms): 4 to 8 s each on 16 vCPUs (AMD EPYC, Intel Xeon).", "r²SCAN+rVV10 relaxation of a slab in our DFT code, 4 runs (105 to 213 atoms): 108 to 2,539 s each on 16 vCPUs (AMD EPYC, Intel Xeon).", "r²SCAN+rVV10 single point of a slab in our DFT code, 3 runs (105 to 213 atoms): 34 to 369 s each on 16 vCPUs (AMD EPYC)."]}